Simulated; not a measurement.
{"material": "Pnma Sr₂Sn(001) on P2₁/c Ca₃WO₆(001)", "family": "junctions of semiconductors and insulators", "design": {"substrate": "Ca3WO6", "film": "Sr2Sn", "fit": 1}, "method": "One abrupt interface between two stoichiometric slabs in vacuum, at 0 K, with the film strained to the substrate. Indices are on the axes of each space group's standard setting. Each crystal was relaxed beforehand in r²SCAN+rVV10 in VASP. The learned potential PET-MAD ranked its faces and endings, and with D3 chose the arrangement, and but for magnetic metals and some other magnets set the film's thinning and inner displacements and each slab's far face, which DFT holds as they are. r²SCAN+rVV10 in our DFT code (PAW, 480 eV, dipole correction) relaxed up to 6 Å on each side of the interface, and the same atoms of each slab alone, for up to three pairs of endings. The values are those of the pair with the highest work of separation less the cost of its two cuts, which is the potential's less what the bare slabs gain in DFT. Band edges are those of the unstrained bulk crystals in HSE06, plus any spin–orbit shift from r²SCAN in VASP, lined up by the atoms' potentials in each slab's middle, and followed to the interface along any field there.", "check_against_measurements": {"summary": "The valence offsets were compared with published measurements on 103 pairs, whatever face was measured, and the conduction offsets on 40, many of them derived from measured gaps. They were 0.91 and 0.93 eV off (root mean square). Half of the valence offsets were within 0.38 eV, but 19 missed by over 1 eV, and the worst by 3.9 eV. Sorted afterwards, those with a face that is said to be made neutral by a partly filled plane, or with a warning of a field, did no better than predicting no change, and those with a gap of over 6 eV were about 1.2 eV off. The work and the dipole are unchecked. About a fifth of the library was added after this comparison: most of its magnets, ordered alloys and semimetals, every crystal of over 24 atoms, and those with Pr, Nd or a noble gas.", "properties": {"valence offset": {"bar": "missed, with a mean error in a change of 0.92 eV, against a bar of 0.35 and 1.76 for predicting no change", "least_change_taken_as_resolved": "0.95 eV"}, "conduction offset": {"bar": "missed, with a mean error in a change of 0.70 eV, against a bar of 0.35 and 1.42 for predicting no change", "least_change_taken_as_resolved": "0.95 eV"}}}, "warnings": ["Nothing tests how far the two crystals would react in time, or whether this interface could be grown. Other faces, endings or oxygen contents can give very different values."], "substrate": {"formula": "Ca3WO6", "space_group": "P2_1/c", "lattice_lengths_A": [5.518, 5.811, 9.664], "face": "(001)", "cells_in_the_ending": 1, "outer_planes_before_relaxing": "O₂, CaW at 0.6 Å, O₂ at 1.1 Å, Ca₂O at 2.5 Å", "on_the_relaxed_bare_face": "each element's outermost atom lies at a depth of 0.0 Å for O, 0.5 Å for Ca and 1.0 Å for W", "hse06_gap_eV": 4.62, "r2scan_rvv10_gap_without_spin_orbit_coupling_eV": 3.63, "spin_orbit_coupling_included": true, "bare_ionisation_energy_eV": 6.94, "bare_electron_affinity_eV": 2.32}, "film": {"formula": "Sr2Sn", "space_group": "Pnma", "lattice_lengths_A": [8.388, 5.35, 10.078], "face": "(001)", "cells_in_the_ending": 1, "outer_planes_before_relaxing": "Sr, Sn at 0.7 Å, Sr at 1.1 Å, Sr at 2.6 Å", "on_the_relaxed_bare_face": "each element's outermost atom lies at a depth of 0.0 Å for Sr and 0.7 Å for Sn", "note": "The lattice lengths are the unstrained crystal's, and the bare levels the strained film's.", "hse06_gap_eV": 0.53, "r2scan_rvv10_gap_without_spin_orbit_coupling_eV": 0.47, "spin_orbit_coupling_included": true, "bare_ionisation_energy_eV": 2.78, "bare_electron_affinity_eV": 2.25}, "fit": "2 cells of Sr₂Sn(001) on 3 of Ca₃WO₆(001), with [010] along [100], in 96.2 Å² and 210 atoms; the film is strained by +3.9% and +3.1% in the plane and −2.4% along its normal", "values": {"valence_offset_eV": 4.15, "conduction_offset_eV": 0.06, "work_of_separation_J_per_m2": 0.97, "shortest_distance_across_A": 2.44, "interface_dipole_eV": -0.01, "alignment": "between types I and II, as the two conduction edges are nearly level"}, "standard_errors": {}, "definitions": {"valence_offset_eV": "The film's valence edge less the substrate's.", "conduction_offset_eV": "The film's conduction edge less the substrate's.", "work_of_separation_J_per_m2": "The energy to part the interface into two relaxed slabs, with the film still strained.", "shortest_distance_across_A": "The shortest distance between an atom of the substrate and one of the film.", "interface_dipole_eV": "How far joining raises the film's levels against the substrate's, from where a common vacuum level puts them."}, "search": ["the learned potential PET-MAD, with D3's dispersion, relaxed 32 placings of 2 pairs of endings, and has a work of separation of 1.03 J/m² for this one", "Ca₃WO₆ ends, before relaxing and in one cell of its face, in O₂, CaW at 0.6 Å, O₂ at 1.1 Å, Ca₂O at 2.5 Å", "Sr₂Sn ends, before relaxing and in one cell of its face, in Sr, Sn at 0.7 Å, Sr at 1.1 Å, Sr at 2.6 Å"], "other_endings": ["in the same DFT with Ca₃WO₆ ending in Ca₂O, O at 0.4 Å, O₂ at 1.7 Å, CaW at 2.2 Å, which ranks 0.11 J/m² behind: valence offset +4.18 eV, conduction offset +0.08 eV, dipole +0.83 eV and work of separation 0.86 J/m², with a bare ionisation energy of 6.13 eV for Ca₃WO₆ and Sr–O nearest across (its joined cell's furthest atom, of Sr, moved 0.86 Å)"], "bonding": "shortest distance across 2.44 Å (Sr–O, the film's atom first); contacts within 1.17 times their covalent radii and 0.7 Å of both atoms' shortest: Sr–O 12.5 per nm² at 2.44–2.98 Å, Sn–W 1.0 per nm² at 2.79 Å, Sr–Ca 1.0 per nm² at 3.08 Å, Sn–Ca 2.1 per nm² at 3.17–3.42 Å", "structure": {"cell_A": [[5.518, 0.0, 0.0], [0.0, 17.434, 0.0], [0.0, 0.0, 56.0]], "symbols": "O Ca Ca O O O Ca W O O O Ca Ca O O O Ca W O O O Ca Ca O O O Ca W O O O Ca Ca O O O Ca W O O O Ca Ca O O O Ca W O O O Ca Ca O O O Ca W O O O Ca Ca O O O Ca W O O O Ca Ca O O O Ca W O O O Ca Ca O O O Ca W O O O Ca Ca O O O Ca W O O O Ca Ca O O O Ca W O O O Ca Ca O O O Ca W O O O Ca Ca O O O Ca W O O O Ca Ca O O O Ca W O O O Ca Ca O O O Ca W O O Sr Sn Sr Sr Sn Sr Sr Sn Sr Sr Sn Sr Sr Sn Sr Sr Sn Sr Sr Sn Sr Sr Sn Sr Sr Sn Sr Sr Sn Sr Sr Sn Sr Sr Sn Sr Sr Sn Sr Sr Sn Sr Sr Sn Sr Sr Sn Sr Sr Sn Sr Sr Sn Sr Sr Sn Sr Sr Sn Sr", "substrate_atoms": 150, "positions_from_the_learned_potential_A": [[0.67, 5.48, 6.61], [2.68, 0.31, 6.95], [0.25, 3.37, 6.98], [2.39, 2.6, 6.93], [3.77, 4.55, 8.23], [4.56, 1.98, 8.41], [0.07, 0.02, 8.74], [2.93, 2.91, 8.73], [1.3, 3.88, 9.12], [2.03, 1.23, 9.22], [3.48, 3.2, 10.56], [0.18, 2.56, 10.69], [2.76, 5.46, 10.79], [4.96, 0.32, 10.95], [0.99, 4.21, 12.16], [1.65, 1.02, 12.32], [2.83, 2.91, 12.73], [0.07, 0.0, 12.73], [4.02, 4.8, 13.13], [4.67, 1.6, 13.3], [0.7, 5.5, 14.52], [2.91, 0.35, 14.67], [5.49, 3.25, 14.77], [2.18, 2.59, 14.92], [3.73, 4.51, 16.15], [4.38, 1.89, 16.31], [0.05, 0.0, 16.71], [2.81, 2.91, 16.71], [1.24, 3.92, 17.12], [1.89, 1.3, 17.28], [3.44, 3.22, 18.51], [0.13, 2.56, 18.66], [2.7, 5.46, 18.75], [4.91, 0.31, 18.9], [0.95, 4.21, 20.13], [1.61, 0.99, 20.42], [2.79, 2.94, 20.63], [5.5, 0.0, 20.7], [4.03, 4.76, 21.09], [4.61, 1.63, 21.13], [0.69, 5.56, 22.5], [2.66, 0.61, 22.55], [5.43, 3.28, 22.63], [2.17, 3.04, 22.87], [4.09, 4.45, 24.36], [4.21, 1.81, 23.86], [5.33, 0.21, 24.72], [2.86, 2.87, 24.75], [1.74, 4.15, 25.47], [1.78, 1.32, 24.83], [0.67, 11.29, 6.61], [2.68, 6.12, 6.95], [0.25, 9.18, 6.98], [2.39, 8.41, 6.93], [3.77, 10.36, 8.23], [4.56, 7.8, 8.41], [0.07, 5.83, 8.74], [2.93, 8.72, 8.73], [1.3, 9.69, 9.12], [2.03, 7.05, 9.22], [3.48, 9.01, 10.56], [0.18, 8.37, 10.69], [2.76, 11.27, 10.79], [4.96, 6.13, 10.95], [0.99, 10.02, 12.16], [1.65, 6.83, 12.32], [2.83, 8.72, 12.73], [0.07, 5.81, 12.73], [4.02, 10.61, 13.13], [4.67, 7.42, 13.3], [0.7, 11.31, 14.52], [2.91, 6.16, 14.67], [5.49, 9.06, 14.77], [2.18, 8.41, 14.92], [3.73, 10.32, 16.15], [4.38, 7.7, 16.31], [0.05, 5.81, 16.71], [2.81, 8.72, 16.71], [1.24, 9.73, 17.12], [1.89, 7.11, 17.28], [3.44, 9.03, 18.51], [0.13, 8.37, 18.66], [2.7, 11.28, 18.75], [4.91, 6.12, 18.9], [0.95, 10.02, 20.13], [1.6, 6.84, 20.22], [2.85, 8.64, 20.62], [0.07, 5.83, 20.67], [3.97, 10.57, 21.07], [4.65, 7.41, 21.25], [0.66, 11.31, 22.5], [3.0, 5.78, 22.73], [0.01, 9.03, 22.65], [2.17, 8.08, 22.79], [3.84, 10.15, 23.86], [4.46, 7.64, 24.35], [0.36, 5.82, 24.72], [2.85, 8.65, 24.37], [1.38, 9.71, 24.83], [2.15, 7.28, 25.51], [0.67, 17.1, 6.61], [2.68, 11.93, 6.95], [0.25, 14.99, 6.98], [2.39, 14.22, 6.93], [3.77, 16.18, 8.23], [4.56, 13.61, 8.41], [0.07, 11.65, 8.74], [2.93, 14.53, 8.73], [1.3, 15.5, 9.12], [2.03, 12.86, 9.22], [3.48, 14.82, 10.56], [0.18, 14.19, 10.69], [2.76, 17.08, 10.79], [4.96, 11.94, 10.95], [0.99, 15.83, 12.16], [1.65, 12.64, 12.32], [2.83, 14.53, 12.73], [0.07, 11.62, 12.73], [4.02, 16.42, 13.13], [4.67, 13.23, 13.3], [0.7, 17.12, 14.52], [2.91, 11.97, 14.67], [5.49, 14.88, 14.77], [2.18, 14.22, 14.92], [3.73, 16.13, 16.15], [4.38, 13.51, 16.31], [0.05, 11.62, 16.71], [2.81, 14.53, 16.71], [1.24, 15.54, 17.12], [1.89, 12.92, 17.28], [3.44, 14.84, 18.51], [0.13, 14.18, 18.66], [2.7, 17.09, 18.75], [4.91, 11.93, 18.9], [0.95, 15.83, 20.13], [1.59, 12.64, 20.32], [2.77, 14.54, 20.63], [0.02, 11.61, 20.67], [3.94, 16.4, 21.25], [4.58, 13.21, 21.29], [0.55, 17.12, 22.54], [2.89, 11.92, 22.53], [5.31, 14.89, 22.7], [1.99, 14.23, 22.85], [3.59, 15.81, 25.21], [4.04, 13.41, 24.32], [5.5, 11.54, 24.77], [2.42, 14.42, 24.63], [0.99, 15.63, 25.0], [1.57, 13.13, 25.55], [4.11, 17.16, 49.39], [1.36, 15.3, 48.71], [1.36, 3.23, 48.8], [4.11, 14.29, 47.11], [4.11, 2.21, 46.99], [1.36, 17.33, 46.09], [1.35, 4.22, 44.72], [4.11, 15.36, 43.96], [4.11, 1.37, 43.7], [1.36, 16.15, 42.22], [1.35, 2.16, 41.97], [4.11, 13.29, 41.2], [4.12, 0.22, 39.8], [1.36, 15.24, 39.04], [1.36, 3.07, 38.79], [4.12, 14.45, 37.3], [4.12, 2.28, 37.05], [1.36, 17.3, 36.29], [1.35, 4.22, 34.88], [4.11, 15.36, 34.13], [4.11, 1.37, 33.87], [1.36, 16.15, 32.39], [1.35, 2.16, 32.13], [4.11, 13.29, 31.37], [4.31, 0.07, 29.96], [1.54, 15.32, 29.32], [1.33, 3.06, 28.87], [5.06, 14.36, 26.71], [4.2, 2.19, 27.33], [2.18, 17.25, 26.71], [4.11, 8.44, 49.39], [1.36, 6.58, 48.71], [1.36, 11.94, 48.8], [4.11, 5.58, 47.11], [4.11, 10.93, 46.99], [1.36, 8.61, 46.09], [1.35, 12.94, 44.72], [4.11, 6.64, 43.96], [4.11, 10.09, 43.7], [1.36, 7.43, 42.22], [1.35, 10.88, 41.97], [4.11, 4.58, 41.2], [4.12, 8.94, 39.8], [1.36, 6.52, 39.04], [1.36, 11.79, 38.79], [4.12, 5.73, 37.3], [4.12, 11.0, 37.05], [1.36, 8.58, 36.29], [1.35, 12.94, 34.88], [4.11, 6.64, 34.13], [4.11, 10.09, 33.87], [1.36, 7.43, 32.39], [1.35, 10.88, 32.13], [4.11, 4.58, 31.37], [3.99, 8.83, 30.06], [0.93, 6.35, 29.31], [1.42, 12.06, 28.94], [3.29, 5.54, 26.91], [4.09, 10.93, 27.57], [1.04, 8.81, 27.1]], "relaxed_positions_A": [[0.67, 5.48, 6.61], [2.68, 0.31, 6.95], [0.25, 3.37, 6.98], [2.39, 2.6, 6.93], [3.77, 4.55, 8.23], [4.56, 1.98, 8.41], [0.07, 0.02, 8.74], [2.93, 2.91, 8.73], [1.3, 3.88, 9.12], [2.03, 1.23, 9.22], [3.48, 3.2, 10.56], [0.18, 2.56, 10.69], [2.76, 5.46, 10.79], [4.96, 0.32, 10.95], [0.99, 4.21, 12.16], [1.65, 1.02, 12.32], [2.83, 2.91, 12.73], [0.07, 0.0, 12.73], [4.02, 4.8, 13.13], [4.67, 1.6, 13.3], [0.7, 5.5, 14.52], [2.91, 0.35, 14.67], [5.49, 3.25, 14.77], [2.18, 2.59, 14.92], [3.73, 4.51, 16.15], [4.38, 1.89, 16.31], [0.05, 0.0, 16.71], [2.81, 2.91, 16.71], [1.24, 3.92, 17.12], [1.89, 1.3, 17.28], [3.44, 3.22, 18.51], [0.13, 2.56, 18.66], [2.7, 5.46, 18.75], [4.91, 0.31, 18.9], [0.95, 4.21, 20.13], [1.62, 0.99, 20.4], [2.79, 2.97, 20.67], [5.5, 0.01, 20.72], [4.01, 4.82, 21.07], [4.63, 1.64, 21.12], [0.64, 5.58, 22.51], [2.66, 0.65, 22.58], [5.48, 3.27, 22.67], [2.22, 3.07, 22.85], [4.16, 4.41, 24.38], [4.24, 1.79, 23.84], [5.35, 0.21, 24.71], [2.95, 2.83, 24.86], [1.78, 4.14, 25.43], [1.81, 1.28, 24.81], [0.67, 11.29, 6.61], [2.68, 6.12, 6.95], [0.25, 9.18, 6.98], [2.39, 8.41, 6.93], [3.77, 10.36, 8.23], [4.56, 7.8, 8.41], [0.07, 5.83, 8.74], [2.93, 8.72, 8.73], [1.3, 9.69, 9.12], [2.03, 7.05, 9.22], [3.48, 9.01, 10.56], [0.18, 8.37, 10.69], [2.76, 11.27, 10.79], [4.96, 6.13, 10.95], [0.99, 10.02, 12.16], [1.65, 6.83, 12.32], [2.83, 8.72, 12.73], [0.07, 5.81, 12.73], [4.02, 10.61, 13.13], [4.67, 7.42, 13.3], [0.7, 11.31, 14.52], [2.91, 6.16, 14.67], [5.49, 9.06, 14.77], [2.18, 8.41, 14.92], [3.73, 10.32, 16.15], [4.38, 7.7, 16.31], [0.05, 5.81, 16.71], [2.81, 8.72, 16.71], [1.24, 9.73, 17.12], [1.89, 7.11, 17.28], [3.44, 9.03, 18.51], [0.13, 8.37, 18.66], [2.7, 11.28, 18.75], [4.91, 6.12, 18.9], [0.95, 10.02, 20.13], [1.62, 6.83, 20.19], [2.86, 8.62, 20.66], [0.07, 5.85, 20.69], [3.94, 10.61, 21.02], [4.74, 7.5, 21.18], [0.66, 11.32, 22.49], [2.94, 5.61, 22.85], [0.1, 8.98, 22.71], [2.22, 8.01, 22.81], [3.87, 10.13, 23.8], [4.53, 7.64, 24.34], [0.35, 5.82, 24.8], [2.92, 8.63, 24.38], [1.38, 9.64, 24.76], [2.21, 7.22, 25.49], [0.67, 17.1, 6.61], [2.68, 11.93, 6.95], [0.25, 14.99, 6.98], [2.39, 14.22, 6.93], [3.77, 16.18, 8.23], [4.56, 13.61, 8.41], [0.07, 11.65, 8.74], [2.93, 14.53, 8.73], [1.3, 15.5, 9.12], [2.03, 12.86, 9.22], [3.48, 14.82, 10.56], [0.18, 14.19, 10.69], [2.76, 17.08, 10.79], [4.96, 11.94, 10.95], [0.99, 15.83, 12.16], [1.65, 12.64, 12.32], [2.83, 14.53, 12.73], [0.07, 11.62, 12.73], [4.02, 16.42, 13.13], [4.67, 13.23, 13.3], [0.7, 17.12, 14.52], [2.91, 11.97, 14.67], [5.49, 14.88, 14.77], [2.18, 14.22, 14.92], [3.73, 16.13, 16.15], [4.38, 13.51, 16.31], [0.05, 11.62, 16.71], [2.81, 14.53, 16.71], [1.24, 15.54, 17.12], [1.89, 12.92, 17.28], [3.44, 14.84, 18.51], [0.13, 14.18, 18.66], [2.7, 17.09, 18.75], [4.91, 11.93, 18.9], [0.95, 15.83, 20.13], [1.57, 12.66, 20.28], [2.76, 14.54, 20.66], [0.02, 11.6, 20.69], [3.94, 16.42, 21.23], [4.57, 13.22, 21.3], [0.55, 17.12, 22.53], [2.9, 11.92, 22.57], [5.28, 14.89, 22.75], [1.98, 14.24, 22.84], [3.56, 15.81, 25.14], [4.01, 13.38, 24.32], [5.48, 11.48, 24.78], [2.39, 14.41, 24.62], [0.93, 15.6, 24.99], [1.53, 13.09, 25.5], [4.09, 17.04, 49.35], [1.33, 15.18, 48.67], [1.33, 3.11, 48.76], [4.09, 14.18, 47.07], [4.09, 2.09, 46.95], [1.34, 17.21, 46.05], [1.33, 4.1, 44.68], [4.09, 15.24, 43.92], [4.09, 1.26, 43.66], [1.33, 16.03, 42.18], [1.33, 2.04, 41.92], [4.09, 13.18, 41.16], [4.1, 0.1, 39.76], [1.34, 15.12, 39.0], [1.34, 2.95, 38.75], [4.1, 14.33, 37.26], [4.1, 2.17, 37.0], [1.34, 17.18, 36.24], [1.33, 4.1, 34.84], [4.09, 15.24, 34.08], [4.09, 1.26, 33.83], [1.33, 16.03, 32.34], [1.33, 2.04, 32.09], [4.09, 13.18, 31.33], [4.3, -0.01, 29.97], [1.7, 15.2, 29.21], [1.31, 2.97, 28.89], [5.01, 14.31, 26.73], [4.17, 2.15, 27.28], [2.16, 17.19, 26.68], [4.09, 8.32, 49.35], [1.33, 6.46, 48.67], [1.33, 11.83, 48.76], [4.09, 5.46, 47.07], [4.09, 10.81, 46.95], [1.34, 8.49, 46.05], [1.33, 12.82, 44.68], [4.09, 6.52, 43.92], [4.09, 9.97, 43.66], [1.33, 7.31, 42.18], [1.33, 10.76, 41.92], [4.09, 4.46, 41.16], [4.1, 8.82, 39.76], [1.34, 6.4, 39.0], [1.34, 11.67, 38.75], [4.1, 5.61, 37.26], [4.1, 10.88, 37.0], [1.34, 8.47, 36.24], [1.33, 12.82, 34.84], [4.09, 6.52, 34.08], [4.09, 9.97, 33.83], [1.33, 7.31, 32.34], [1.33, 10.76, 32.09], [4.09, 4.46, 31.33], [4.04, 8.8, 30.11], [0.77, 6.22, 29.19], [1.37, 11.93, 28.94], [3.28, 5.56, 26.98], [4.03, 10.77, 27.51], [1.07, 8.75, 27.07]], "largest_force_eV_per_A": 0.04}, "run_times": ["structure search with the learned potential PET-MAD and D3 (210 atoms): 522 s on 16 vCPUs (AMD EPYC).", "r²SCAN+rVV10 potentials and edges of a bulk crystal in our DFT code, 2 runs (12 to 20 atoms): 5 to 10 s each on 16 vCPUs (AMD EPYC, Intel Xeon).", "HSE06 band edges of a bulk crystal in our DFT code (20 atoms): 14 s on 60 vCPUs (Intel Xeon).", "HSE06 band edges of a bulk crystal in our DFT code (12 atoms): 15 s on 16 vCPUs (Intel Xeon).", "r²SCAN+rVV10 relaxation of a slab in our DFT code, 5 runs (60 to 210 atoms): 163 to 2,545 s each on 16 vCPUs (AMD EPYC, Intel Xeon).", "r²SCAN+rVV10 single point of a slab in our DFT code, 5 runs (60 to 210 atoms): 41 to 1,232 s each on 16 vCPUs (AMD EPYC, Intel Xeon)."]}